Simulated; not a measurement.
{"title": "Electromigration through the bulk of HfSi2: activation energies and diffusion coefficients", "crystal": {"formula": "HfSi2", "structure": "C49", "space group": "Cmcm (63)", "r²SCAN conventional cell's edges in Å, and its angles": [3.656, 14.59, 3.641, 90.0, 90.0, 90.0]}, "method": "Plane-wave PAW DFT in our DFT code, in a periodic cell of 108 sites, at the perfect crystal's lattice at 0 K, with no spin–orbit coupling or zero-point energy. The learned potential PET-MAD proposed the starting structures, and gives none of the values. Structures and vibrations are r²SCAN's, without spin, with 0.25 eV of Gaussian smearing and k-points about 0.24 Å⁻¹ apart. Energies are single points on an interpolated mesh that is three times as fine, extrapolated from 0.15 eV of smearing to none, each with a search for lower electronic and magnetic states at 0.34 Å⁻¹. PBEsol and RPBE take those structures, scaled to their own volumes of the crystal. The smooth cutoff's middle is 360 eV in r²SCAN and 360 eV in the others. Each energy is corrected to zero pressure, by r²SCAN's stress and bulk modulus. Saddles are from climbing-image elastic bands, and each carrier counts only the lowest routes that were found.", "lab_check": "This method missed its lab check. The main method differed from the measured values of 12 energies of vacancies' formation and migration by 12% on average; 5 elements' activation energies of self-diffusion by 3% on average; 5 elements' diffusion coefficients at high temperatures by a factor of 6.9 on average (all too low); 7 tracers' activation energies in compounds by 27% on average (5 too high); and 4 tracers' diffusion coefficients in compounds by a factor of 110 on average (all too low). Those are in Al, Co, Cu, Mo, MoSi2, Ni2Si, Ni3Al, NiAl, TiAl and W, and we found no firm value for Ru, Rh or Ir. Only the compounds' tracers were outside our limits. Compounds were taken as exactly stoichiometric, though a slight excess of one element can move their energies by more than these misses.", "our_tests": "In r²SCAN, in five or six crystals of high symmetry, cells of over twice the size moved 24 single defects' formation energies by 2% on average (0.13 eV at most), and 10 vacancies' barriers by 2% (0.08 eV). One of those cells' 9 searches for an interstitial missed its lowest form, by 0.2 eV. Denser k-points moved such energies by under 1% on average, and prefactors by up to threefold. A second search, on another potential, repeated 20 of 20 defects' barriers, and VASP's single points differed on 13 by under 1% on average (0.04 eV at most). A search can still miss a lower form or route. ", "about": "A current moves atoms by biasing their diffusion, and this gives that diffusion through the bulk, from the listed carriers alone. Their walks' count of parallel paths can be threefold off. A narrow line's surfaces and boundaries are usually faster. An activation energy is the slope of an Arrhenius plot at 300 °C, and includes the carrier's formation. An element's D is its drift speed under a unit force on its atoms, times kT. It counts only net transport. Cycles that swap like atoms add nothing to it, so a tracer can diffuse many times faster, with a lower activation energy. The faster element's drift first changes the composition, while a void needs whole formula units to leave, whose D is that with the composition kept. The divacancy has one vacancy of each element, and an antisite's vacancy is on the sites that the antisite has joined. Defects are dilute and in equilibrium, which a real film may be far from at 400 °C or less. All methods take their entropies from r²SCAN's classical harmonic vibrations, with any under 1.0 THz raised to that, and with an even thermal expansion to first order. Electrons' and spins' entropies are left out. A compound's formation energies are effective ones: the slope of the Arrhenius plot of a defect's number at 300 °C, at a fixed composition, which is about zero for the defect that holds an excess. An excess of either element is held in solution, though a real crystal may shed it as another phase. The temperatures stand for a working chip, an accelerated test and the hottest step in making its wiring, at zero pressure. The current's force isn't calculated here.", "carriers that rest as other defects, in r²SCAN": {"Hf interstitial": "Hf on Si's site and Si interstitial"}, "by composition": {"stoichiometric": {"along a": {"each carrier's activation energy at its limiting saddle, eV": {"Hf vacancy": {"r²SCAN": 6.36, "PBEsol": 6.55, "RPBE": 5.89}, "Si vacancy": {"r²SCAN": 2.18, "PBEsol": 2.13, "RPBE": 1.93}, "Hf antisite with a vacancy": {"r²SCAN": 5.42, "PBEsol": 5.46, "RPBE": 4.88}, "Si antisite with a vacancy": {"r²SCAN": 5.66, "PBEsol": 6.08, "RPBE": 5.21}, "divacancy": {"r²SCAN": 4.04, "PBEsol": 4.24, "RPBE": 3.63}, "Hf interstitial": {"r²SCAN": 7.6, "PBEsol": 7.31, "RPBE": 6.94}, "Si interstitial": {"r²SCAN": 4.34, "PBEsol": 4.3, "RPBE": 4.0}}, "Hf": {"set mainly, in r²SCAN at 300 °C, by the": "divacancy", "activation energy, eV": {"r²SCAN": 4.04, "PBEsol": 4.24, "RPBE": 3.63, "spread": "0.62 eV, or 16% of their mean size"}, "r²SCAN prefactor, cm²/s": 0.1, "r²SCAN activation volume, in atoms' volumes": 1.52, "log10 of D, in cm²/s": {"100 °C": {"r²SCAN": -55.4, "PBEsol": -58.1, "RPBE": -49.8, "spread": 8.3}, "300 °C": {"r²SCAN": -36.3, "PBEsol": -38.1, "RPBE": -32.7, "spread": 5.4}, "400 °C": {"r²SCAN": -31.1, "PBEsol": -32.6, "RPBE": -28.0, "spread": 4.6}}}, "Si": {"set mainly, in r²SCAN at 300 °C, by the": "Si vacancy", "activation energy, eV": {"r²SCAN": 2.18, "PBEsol": 2.13, "RPBE": 1.93, "spread": "0.26 eV, or 12% of their mean size"}, "r²SCAN prefactor, cm²/s": 0.03, "r²SCAN activation volume, in atoms' volumes": 0.79, "log10 of D, in cm²/s": {"100 °C": {"r²SCAN": -31.0, "PBEsol": -30.3, "RPBE": -27.6, "spread": 3.4}, "300 °C": {"r²SCAN": -20.8, "PBEsol": -20.3, "RPBE": -18.5, "spread": 2.3}, "400 °C": {"r²SCAN": -17.9, "PBEsol": -17.5, "RPBE": -16.0, "spread": 1.9}}}, "whole formula units": {"set mainly, in r²SCAN at 300 °C, by the": "divacancy", "activation energy, eV": {"r²SCAN": 4.04, "PBEsol": 4.24, "RPBE": 3.63, "spread": "0.62 eV, or 16% of their mean size"}, "r²SCAN prefactor, cm²/s": 0.4, "r²SCAN activation volume, in atoms' volumes": 1.52, "log10 of D, in cm²/s": {"100 °C": {"r²SCAN": -54.9, "PBEsol": -57.7, "RPBE": -49.3, "spread": 8.4}, "300 °C": {"r²SCAN": -35.9, "PBEsol": -37.7, "RPBE": -32.2, "spread": 5.5}, "400 °C": {"r²SCAN": -30.6, "PBEsol": -32.1, "RPBE": -27.5, "spread": 4.6}}}}, "along b": {"each carrier's activation energy at its limiting saddle, eV": {"Hf vacancy": {"r²SCAN": 6.71, "PBEsol": 7.12, "RPBE": 6.25}, "Si vacancy": {"r²SCAN": 2.4, "PBEsol": 2.57, "RPBE": 2.2}, "Hf antisite with a vacancy": {"r²SCAN": 6.27, "PBEsol": 6.0, "RPBE": 5.65}, "Si antisite with a vacancy": "no route found", "divacancy": "no route found", "Hf interstitial": {"r²SCAN": 10.24, "PBEsol": 9.87, "RPBE": 9.3}, "Si interstitial": {"r²SCAN": 4.92, "PBEsol": 4.83, "RPBE": 4.55}}, "Hf": {"set mainly, in r²SCAN at 300 °C, by the": "Hf antisite with a vacancy", "activation energy, eV": {"r²SCAN": 6.27, "PBEsol": 5.99, "RPBE": 5.65, "spread": "0.62 eV, or 10% of their mean size"}, "r²SCAN prefactor, cm²/s": 5.0, "r²SCAN activation volume, in atoms' volumes": 1.1, "log10 of D, in cm²/s": {"100 °C": {"r²SCAN": -84.0, "PBEsol": -80.3, "RPBE": -75.6, "spread": 8.4}, "300 °C": {"r²SCAN": -54.4, "PBEsol": -52.1, "RPBE": -49.0, "spread": 5.4}, "400 °C": {"r²SCAN": -46.2, "PBEsol": -44.2, "RPBE": -41.6, "spread": 4.6}}}, "Si": {"set mainly, in r²SCAN at 300 °C, by the": "Si vacancy", "activation energy, eV": {"r²SCAN": 2.41, "PBEsol": 2.59, "RPBE": 2.21, "spread": "0.38 eV, or 16% of their mean size"}, "r²SCAN prefactor, cm²/s": 0.07, "r²SCAN activation volume, in atoms' volumes": 0.94, "log10 of D, in cm²/s": {"100 °C": {"r²SCAN": -33.7, "PBEsol": -36.1, "RPBE": -31.0, "spread": 5.1}, "300 °C": {"r²SCAN": -22.4, "PBEsol": -23.9, "RPBE": -20.6, "spread": 3.3}, "400 °C": {"r²SCAN": -19.2, "PBEsol": -20.5, "RPBE": -17.7, "spread": 2.8}}}, "whole formula units": {"set mainly, in r²SCAN at 300 °C, by the": "Hf antisite with a vacancy", "activation energy, eV": {"r²SCAN": 6.27, "PBEsol": 5.99, "RPBE": 5.65, "spread": "0.62 eV, or 10% of their mean size"}, "r²SCAN prefactor, cm²/s": 20.0, "r²SCAN activation volume, in atoms' volumes": 1.1, "log10 of D, in cm²/s": {"100 °C": {"r²SCAN": -83.5, "PBEsol": -79.8, "RPBE": -75.1, "spread": 8.4}, "300 °C": {"r²SCAN": -54.0, "PBEsol": -51.6, "RPBE": -48.5, "spread": 5.5}, "400 °C": {"r²SCAN": -45.8, "PBEsol": -43.7, "RPBE": -41.1, "spread": 4.7}}}}, "along c": {"each carrier's activation energy at its limiting saddle, eV": {"Hf vacancy": {"r²SCAN": 6.17, "PBEsol": 6.29, "RPBE": 5.69}, "Si vacancy": {"r²SCAN": 0.99, "PBEsol": 1.17, "RPBE": 0.89}, "Hf antisite with a vacancy": {"r²SCAN": 5.42, "PBEsol": 5.19, "RPBE": 4.75}, "Si antisite with a vacancy": {"r²SCAN": 5.94, "PBEsol": 6.25, "RPBE": 5.41}, "divacancy": {"r²SCAN": 3.88, "PBEsol": 4.09, "RPBE": 3.47}, "Hf interstitial": {"r²SCAN": 7.6, "PBEsol": 7.31, "RPBE": 6.94}, "Si interstitial": {"r²SCAN": 4.38, "PBEsol": 4.36, "RPBE": 4.01}}, "Hf": {"set mainly, in r²SCAN at 300 °C, by the": "divacancy", "activation energy, eV": {"r²SCAN": 3.88, "PBEsol": 4.09, "RPBE": 3.47, "spread": "0.62 eV, or 16% of their mean size"}, "r²SCAN prefactor, cm²/s": 0.1, "r²SCAN activation volume, in atoms' volumes": 1.45, "log10 of D, in cm²/s": {"100 °C": {"r²SCAN": -53.3, "PBEsol": -56.1, "RPBE": -47.7, "spread": 8.4}, "300 °C": {"r²SCAN": -35.0, "PBEsol": -36.8, "RPBE": -31.4, "spread": 5.4}, "400 °C": {"r²SCAN": -29.9, "PBEsol": -31.5, "RPBE": -26.9, "spread": 4.6}}}, "Si": {"set mainly, in r²SCAN at 300 °C, by the": "Si vacancy", "activation energy, eV": {"r²SCAN": 0.99, "PBEsol": 1.17, "RPBE": 0.89, "spread": "0.29 eV, or 28% of their mean size"}, "r²SCAN prefactor, cm²/s": 0.0008, "r²SCAN activation volume, in atoms' volumes": 0.73, "log10 of D, in cm²/s": {"100 °C": {"r²SCAN": -16.4, "PBEsol": -19.0, "RPBE": -15.1, "spread": 3.9}, "300 °C": {"r²SCAN": -11.8, "PBEsol": -13.4, "RPBE": -10.9, "spread": 2.5}, "400 °C": {"r²SCAN": -10.5, "PBEsol": -11.9, "RPBE": -9.8, "spread": 2.1}}}, "whole formula units": {"set mainly, in r²SCAN at 300 °C, by the": "divacancy", "activation energy, eV": {"r²SCAN": 3.88, "PBEsol": 4.09, "RPBE": 3.47, "spread": "0.62 eV, or 16% of their mean size"}, "r²SCAN prefactor, cm²/s": 0.4, "r²SCAN activation volume, in atoms' volumes": 1.45, "log10 of D, in cm²/s": {"100 °C": {"r²SCAN": -52.8, "PBEsol": -55.6, "RPBE": -47.2, "spread": 8.4}, "300 °C": {"r²SCAN": -34.5, "PBEsol": -36.4, "RPBE": -30.9, "spread": 5.5}, "400 °C": {"r²SCAN": -29.5, "PBEsol": -31.0, "RPBE": -26.4, "spread": 4.6}}}}}, "0.2 at.% more Hf": {"along a": {"each carrier's activation energy at its limiting saddle, eV": {"Hf vacancy": {"r²SCAN": 7.61, "PBEsol": 8.2, "RPBE": 7.03}, "Si vacancy": {"r²SCAN": 1.55, "PBEsol": 1.3, "RPBE": 1.36}, "Hf antisite with a vacancy": {"r²SCAN": 2.9, "PBEsol": 2.15, "RPBE": 2.61}, "Si antisite with a vacancy": {"r²SCAN": 8.8, "PBEsol": 10.22, "RPBE": 8.04}, "divacancy": {"r²SCAN": 4.67, "PBEsol": 5.07, "RPBE": 4.19}, "Hf interstitial": {"r²SCAN": 6.34, "PBEsol": 5.65, "RPBE": 5.8}, "Si interstitial": {"r²SCAN": 4.97, "PBEsol": 5.13, "RPBE": 4.57}}, "Hf": {"set mainly, in r²SCAN at 300 °C, by the": "Hf antisite with a vacancy", "activation energy, eV": {"r²SCAN": 2.89, "PBEsol": 2.15, "RPBE": 2.61, "spread": "0.74 eV, or 29% of their mean size"}, "r²SCAN prefactor, cm²/s": 2e-07, "r²SCAN activation volume, in atoms' volumes": -1.26, "log10 of D, in cm²/s": {"100 °C": {"r²SCAN": -45.6, "PBEsol": -35.6, "RPBE": -41.8, "spread": 10.0}, "300 °C": {"r²SCAN": -32.0, "PBEsol": -25.5, "RPBE": -29.5, "spread": 6.5}, "400 °C": {"r²SCAN": -28.2, "PBEsol": -22.6, "RPBE": -26.1, "spread": 5.6}}}, "Si": {"set mainly, in r²SCAN at 300 °C, by the": "Si vacancy", "activation energy, eV": {"r²SCAN": 1.55, "PBEsol": 1.3, "RPBE": 1.36, "spread": "0.25 eV, or 18% of their mean size"}, "r²SCAN prefactor, cm²/s": 0.0005, "r²SCAN activation volume, in atoms' volumes": 0.12, "log10 of D, in cm²/s": {"100 °C": {"r²SCAN": -24.3, "PBEsol": -20.9, "RPBE": -21.7, "spread": 3.4}, "300 °C": {"r²SCAN": -17.0, "PBEsol": -14.8, "RPBE": -15.3, "spread": 2.2}, "400 °C": {"r²SCAN": -14.9, "PBEsol": -13.1, "RPBE": -13.5, "spread": 1.8}}}, "whole formula units": {"set mainly, in r²SCAN at 300 °C, by the": "Hf antisite with a vacancy", "activation energy, eV": {"r²SCAN": 2.89, "PBEsol": 2.15, "RPBE": 2.61, "spread": "0.74 eV, or 29% of their mean size"}, "r²SCAN prefactor, cm²/s": 7e-07, "r²SCAN activation volume, in atoms' volumes": -1.26, "log10 of D, in cm²/s": {"100 °C": {"r²SCAN": -45.2, "PBEsol": -35.1, "RPBE": -41.3, "spread": 10.1}, "300 °C": {"r²SCAN": -31.5, "PBEsol": -25.0, "RPBE": -29.0, "spread": 6.5}, "400 °C": {"r²SCAN": -27.8, "PBEsol": -22.2, "RPBE": -25.6, "spread": 5.6}}}}, "along b": {"each carrier's activation energy at its limiting saddle, eV": {"Hf vacancy": {"r²SCAN": 7.97, "PBEsol": 8.77, "RPBE": 7.38}, "Si vacancy": {"r²SCAN": 1.77, "PBEsol": 1.75, "RPBE": 1.63}, "Hf antisite with a vacancy": {"r²SCAN": 3.76, "PBEsol": 2.69, "RPBE": 3.38}, "Si antisite with a vacancy": "no route found", "divacancy": "no route found", "Hf interstitial": {"r²SCAN": 8.98, "PBEsol": 8.21, "RPBE": 8.16}, "Si interstitial": {"r²SCAN": 5.54, "PBEsol": 5.66, "RPBE": 5.11}}, "Hf": {"set mainly, in r²SCAN at 300 °C, by the": "Hf antisite with a vacancy", "activation energy, eV": {"r²SCAN": 3.76, "PBEsol": 2.69, "RPBE": 3.38, "spread": "1.07 eV, or 33% of their mean size"}, "r²SCAN prefactor, cm²/s": 6e-07, "r²SCAN activation volume, in atoms' volumes": -1.58, "log10 of D, in cm²/s": {"100 °C": {"r²SCAN": -57.0, "PBEsol": -42.6, "RPBE": -51.9, "spread": 14.4}, "300 °C": {"r²SCAN": -39.2, "PBEsol": -29.9, "RPBE": -36.0, "spread": 9.3}, "400 °C": {"r²SCAN": -34.3, "PBEsol": -26.4, "RPBE": -31.5, "spread": 7.9}}}, "Si": {"set mainly, in r²SCAN at 300 °C, by the": "Si vacancy", "activation energy, eV": {"r²SCAN": 1.78, "PBEsol": 1.76, "RPBE": 1.64, "spread": "0.14 eV, or 8% of their mean size"}, "r²SCAN prefactor, cm²/s": 0.001, "r²SCAN activation volume, in atoms' volumes": 0.27, "log10 of D, in cm²/s": {"100 °C": {"r²SCAN": -26.9, "PBEsol": -26.6, "RPBE": -25.0, "spread": 1.9}, "300 °C": {"r²SCAN": -18.6, "PBEsol": -18.4, "RPBE": -17.3, "spread": 1.3}, "400 °C": {"r²SCAN": -16.2, "PBEsol": -16.1, "RPBE": -15.2, "spread": 1.0}}}, "whole formula units": {"set mainly, in r²SCAN at 300 °C, by the": "Hf antisite with a vacancy", "activation energy, eV": {"r²SCAN": 3.76, "PBEsol": 2.69, "RPBE": 3.38, "spread": "1.07 eV, or 33% of their mean size"}, "r²SCAN prefactor, cm²/s": 2e-06, "r²SCAN activation volume, in atoms' volumes": -1.58, "log10 of D, in cm²/s": {"100 °C": {"r²SCAN": -56.5, "PBEsol": -42.1, "RPBE": -51.4, "spread": 14.4}, "300 °C": {"r²SCAN": -38.8, "PBEsol": -29.4, "RPBE": -35.5, "spread": 9.4}, "400 °C": {"r²SCAN": -33.9, "PBEsol": -25.9, "RPBE": -31.1, "spread": 8.0}}}}, "along c": {"each carrier's activation energy at its limiting saddle, eV": {"Hf vacancy": {"r²SCAN": 7.43, "PBEsol": 7.94, "RPBE": 6.82}, "Si vacancy": {"r²SCAN": 0.36, "PBEsol": 0.35, "RPBE": 0.32}, "Hf antisite with a vacancy": {"r²SCAN": 2.9, "PBEsol": 1.88, "RPBE": 2.48}, "Si antisite with a vacancy": {"r²SCAN": 9.08, "PBEsol": 10.39, "RPBE": 8.24}, "divacancy": {"r²SCAN": 4.51, "PBEsol": 4.91, "RPBE": 4.03}, "Hf interstitial": {"r²SCAN": 6.34, "PBEsol": 5.65, "RPBE": 5.8}, "Si interstitial": {"r²SCAN": 5.01, "PBEsol": 5.18, "RPBE": 4.57}}, "Hf": {"set mainly, in r²SCAN at 300 °C, by the": "Hf antisite with a vacancy", "activation energy, eV": {"r²SCAN": 2.9, "PBEsol": 1.88, "RPBE": 2.48, "spread": "1.02 eV, or 42% of their mean size"}, "r²SCAN prefactor, cm²/s": 2e-06, "r²SCAN activation volume, in atoms' volumes": -1.61, "log10 of D, in cm²/s": {"100 °C": {"r²SCAN": -45.0, "PBEsol": -31.2, "RPBE": -39.3, "spread": 13.8}, "300 °C": {"r²SCAN": -31.3, "PBEsol": -22.3, "RPBE": -27.6, "spread": 9.0}, "400 °C": {"r²SCAN": -27.5, "PBEsol": -19.9, "RPBE": -24.3, "spread": 7.6}}}, "Si": {"set mainly, in r²SCAN at 300 °C, by the": "Si vacancy", "activation energy, eV": {"r²SCAN": 0.36, "PBEsol": 0.35, "RPBE": 0.32, "spread": "0.04 eV, or 10% of their mean size"}, "r²SCAN prefactor, cm²/s": 1e-05, "r²SCAN activation volume, in atoms' volumes": 0.06, "log10 of D, in cm²/s": {"100 °C": {"r²SCAN": -9.7, "PBEsol": -9.5, "RPBE": -9.2, "spread": 0.5}, "300 °C": {"r²SCAN": -8.0, "PBEsol": -7.9, "RPBE": -7.7, "spread": 0.3}, "400 °C": {"r²SCAN": -7.5, "PBEsol": -7.4, "RPBE": -7.3, "spread": 0.2}}}, "whole formula units": {"set mainly, in r²SCAN at 300 °C, by the": "Hf antisite with a vacancy", "activation energy, eV": {"r²SCAN": 2.9, "PBEsol": 1.88, "RPBE": 2.48, "spread": "1.02 eV, or 42% of their mean size"}, "r²SCAN prefactor, cm²/s": 5e-06, "r²SCAN activation volume, in atoms' volumes": -1.61, "log10 of D, in cm²/s": {"100 °C": {"r²SCAN": -44.5, "PBEsol": -30.7, "RPBE": -38.8, "spread": 13.8}, "300 °C": {"r²SCAN": -30.8, "PBEsol": -21.8, "RPBE": -27.1, "spread": 9.0}, "400 °C": {"r²SCAN": -27.0, "PBEsol": -19.4, "RPBE": -23.9, "spread": 7.6}}}}}, "0.2 at.% more Si": {"along a": {"each carrier's activation energy at its limiting saddle, eV": {"Hf vacancy": {"r²SCAN": 5.73, "PBEsol": 5.72, "RPBE": 5.33}, "Si vacancy": {"r²SCAN": 2.49, "PBEsol": 2.54, "RPBE": 2.21}, "Hf antisite with a vacancy": {"r²SCAN": 6.68, "PBEsol": 7.11, "RPBE": 6.02}, "Si antisite with a vacancy": {"r²SCAN": 4.09, "PBEsol": 4.02, "RPBE": 3.79}, "divacancy": {"r²SCAN": 3.72, "PBEsol": 3.83, "RPBE": 3.34}, "Hf interstitial": {"r²SCAN": 8.23, "PBEsol": 8.13, "RPBE": 7.51}, "Si interstitial": {"r²SCAN": 4.02, "PBEsol": 3.89, "RPBE": 3.72}}, "Hf": {"set mainly, in r²SCAN at 300 °C, by the": "divacancy", "activation energy, eV": {"r²SCAN": 3.72, "PBEsol": 3.83, "RPBE": 3.34, "spread": "0.49 eV, or 13% of their mean size"}, "r²SCAN prefactor, cm²/s": 0.02, "r²SCAN activation volume, in atoms' volumes": 1.18, "log10 of D, in cm²/s": {"100 °C": {"r²SCAN": -52.0, "PBEsol": -53.4, "RPBE": -46.8, "spread": 6.6}, "300 °C": {"r²SCAN": -34.4, "PBEsol": -35.4, "RPBE": -31.1, "spread": 4.3}, "400 °C": {"r²SCAN": -29.6, "PBEsol": -30.4, "RPBE": -26.7, "spread": 3.7}}}, "Si": {"set mainly, in r²SCAN at 300 °C, by the": "Si vacancy", "activation energy, eV": {"r²SCAN": 2.5, "PBEsol": 2.54, "RPBE": 2.21, "spread": "0.33 eV, or 14% of their mean size"}, "r²SCAN prefactor, cm²/s": 0.2, "r²SCAN activation volume, in atoms' volumes": 1.13, "log10 of D, in cm²/s": {"100 °C": {"r²SCAN": -34.4, "PBEsol": -35.1, "RPBE": -30.6, "spread": 4.5}, "300 °C": {"r²SCAN": -22.7, "PBEsol": -23.1, "RPBE": -20.2, "spread": 2.9}, "400 °C": {"r²SCAN": -19.4, "PBEsol": -19.8, "RPBE": -17.3, "spread": 2.5}}}, "whole formula units": {"set mainly, in r²SCAN at 300 °C, by the": "divacancy", "activation energy, eV": {"r²SCAN": 3.72, "PBEsol": 3.83, "RPBE": 3.34, "spread": "0.49 eV, or 13% of their mean size"}, "r²SCAN prefactor, cm²/s": 0.06, "r²SCAN activation volume, in atoms' volumes": 1.18, "log10 of D, in cm²/s": {"100 °C": {"r²SCAN": -51.5, "PBEsol": -52.9, "RPBE": -46.4, "spread": 6.5}, "300 °C": {"r²SCAN": -34.0, "PBEsol": -34.9, "RPBE": -30.6, "spread": 4.3}, "400 °C": {"r²SCAN": -29.1, "PBEsol": -29.9, "RPBE": -26.2, "spread": 3.7}}}}, "along b": {"each carrier's activation energy at its limiting saddle, eV": {"Hf vacancy": {"r²SCAN": 6.08, "PBEsol": 6.29, "RPBE": 5.68}, "Si vacancy": {"r²SCAN": 2.71, "PBEsol": 2.99, "RPBE": 2.48}, "Hf antisite with a vacancy": {"r²SCAN": 7.53, "PBEsol": 7.65, "RPBE": 6.78}, "Si antisite with a vacancy": "no route found", "divacancy": "no route found", "Hf interstitial": {"r²SCAN": 10.86, "PBEsol": 10.7, "RPBE": 9.86}, "Si interstitial": {"r²SCAN": 4.6, "PBEsol": 4.42, "RPBE": 4.26}}, "Hf": {"set mainly, in r²SCAN at 300 °C, by the": "Hf vacancy", "activation energy, eV": {"r²SCAN": 6.08, "PBEsol": 6.29, "RPBE": 5.68, "spread": "0.61 eV, or 10% of their mean size"}, "r²SCAN prefactor, cm²/s": 2.0, "r²SCAN activation volume, in atoms' volumes": 1.11, "log10 of D, in cm²/s": {"100 °C": {"r²SCAN": -81.7, "PBEsol": -84.6, "RPBE": -76.4, "spread": 8.2}, "300 °C": {"r²SCAN": -53.1, "PBEsol": -54.9, "RPBE": -49.6, "spread": 5.3}, "400 °C": {"r²SCAN": -45.1, "PBEsol": -46.7, "RPBE": -42.1, "spread": 4.6}}}, "Si": {"set mainly, in r²SCAN at 300 °C, by the": "Si vacancy", "activation energy, eV": {"r²SCAN": 2.72, "PBEsol": 3.0, "RPBE": 2.49, "spread": "0.51 eV, or 19% of their mean size"}, "r²SCAN prefactor, cm²/s": 0.5, "r²SCAN activation volume, in atoms' volumes": 1.27, "log10 of D, in cm²/s": {"100 °C": {"r²SCAN": -37.1, "PBEsol": -40.8, "RPBE": -33.9, "spread": 6.9}, "300 °C": {"r²SCAN": -24.3, "PBEsol": -26.7, "RPBE": -22.2, "spread": 4.5}, "400 °C": {"r²SCAN": -20.7, "PBEsol": -22.8, "RPBE": -18.9, "spread": 3.9}}}, "whole formula units": {"set mainly, in r²SCAN at 300 °C, by the": "Hf vacancy", "activation energy, eV": {"r²SCAN": 6.08, "PBEsol": 6.29, "RPBE": 5.68, "spread": "0.61 eV, or 10% of their mean size"}, "r²SCAN prefactor, cm²/s": 7.0, "r²SCAN activation volume, in atoms' volumes": 1.11, "log10 of D, in cm²/s": {"100 °C": {"r²SCAN": -81.2, "PBEsol": -84.1, "RPBE": -75.9, "spread": 8.2}, "300 °C": {"r²SCAN": -52.6, "PBEsol": -54.5, "RPBE": -49.1, "spread": 5.4}, "400 °C": {"r²SCAN": -44.7, "PBEsol": -46.2, "RPBE": -41.7, "spread": 4.5}}}}, "along c": {"each carrier's activation energy at its limiting saddle, eV": {"Hf vacancy": {"r²SCAN": 5.54, "PBEsol": 5.46, "RPBE": 5.12}, "Si vacancy": {"r²SCAN": 1.3, "PBEsol": 1.59, "RPBE": 1.17}, "Hf antisite with a vacancy": {"r²SCAN": 6.68, "PBEsol": 6.84, "RPBE": 5.88}, "Si antisite with a vacancy": {"r²SCAN": 4.37, "PBEsol": 4.19, "RPBE": 3.99}, "divacancy": {"r²SCAN": 3.56, "PBEsol": 3.67, "RPBE": 3.18}, "Hf interstitial": {"r²SCAN": 8.23, "PBEsol": 8.13, "RPBE": 7.51}, "Si interstitial": {"r²SCAN": 4.06, "PBEsol": 3.94, "RPBE": 3.72}}, "Hf": {"set mainly, in r²SCAN at 300 °C, by the": "divacancy", "activation energy, eV": {"r²SCAN": 3.56, "PBEsol": 3.67, "RPBE": 3.18, "spread": "0.49 eV, or 14% of their mean size"}, "r²SCAN prefactor, cm²/s": 0.02, "r²SCAN activation volume, in atoms' volumes": 1.12, "log10 of D, in cm²/s": {"100 °C": {"r²SCAN": -49.9, "PBEsol": -51.4, "RPBE": -44.8, "spread": 6.6}, "300 °C": {"r²SCAN": -33.1, "PBEsol": -34.1, "RPBE": -29.8, "spread": 4.3}, "400 °C": {"r²SCAN": -28.4, "PBEsol": -29.3, "RPBE": -25.6, "spread": 3.7}}}, "Si": {"set mainly, in r²SCAN at 300 °C, by the": "Si vacancy", "activation energy, eV": {"r²SCAN": 1.3, "PBEsol": 1.59, "RPBE": 1.17, "spread": "0.42 eV, or 31% of their mean size"}, "r²SCAN prefactor, cm²/s": 0.006, "r²SCAN activation volume, in atoms' volumes": 1.07, "log10 of D, in cm²/s": {"100 °C": {"r²SCAN": -19.8, "PBEsol": -23.7, "RPBE": -18.1, "spread": 5.6}, "300 °C": {"r²SCAN": -13.7, "PBEsol": -16.2, "RPBE": -12.6, "spread": 3.6}, "400 °C": {"r²SCAN": -12.0, "PBEsol": -14.1, "RPBE": -11.0, "spread": 3.1}}}, "whole formula units": {"set mainly, in r²SCAN at 300 °C, by the": "divacancy", "activation energy, eV": {"r²SCAN": 3.56, "PBEsol": 3.67, "RPBE": 3.18, "spread": "0.49 eV, or 14% of their mean size"}, "r²SCAN prefactor, cm²/s": 0.05, "r²SCAN activation volume, in atoms' volumes": 1.12, "log10 of D, in cm²/s": {"100 °C": {"r²SCAN": -49.4, "PBEsol": -50.9, "RPBE": -44.3, "spread": 6.6}, "300 °C": {"r²SCAN": -32.6, "PBEsol": -33.6, "RPBE": -29.3, "spread": 4.3}, "400 °C": {"r²SCAN": -28.0, "PBEsol": -28.8, "RPBE": -25.1, "spread": 3.7}}}}}}, "for reference, copper, calculated alike": {"set mainly, in r²SCAN at 300 °C, by the": "Cu vacancy", "activation energy, eV": {"r²SCAN": 1.96, "PBEsol": 2.07, "RPBE": 1.68, "spread": "0.39 eV, or 20% of their mean size"}, "r²SCAN prefactor, cm²/s": 0.05, "r²SCAN activation volume, in atoms' volumes": 0.83, "log10 of D, in cm²/s": {"100 °C": {"r²SCAN": -27.8, "PBEsol": -29.3, "RPBE": -24.1, "spread": 5.2}, "300 °C": {"r²SCAN": -18.6, "PBEsol": -19.5, "RPBE": -16.1, "spread": 3.4}, "400 °C": {"r²SCAN": -16.0, "PBEsol": -16.8, "RPBE": -13.9, "spread": 2.9}}}, "doubts": ["Some of these results are doubtful; see the notes after them."], "notes_on_the_results": {"doubts": ["For the Hf vacancy: The potential's search left paths untried or unsettled that might be lower. One of its main hops, in some method, has a prefactor that is about a hundredfold or more from our hops' median. We haven't tested whether the harmonic approximation holds there, so what it carries may be far off.", "For the Si antisite with a vacancy: The potential's search left paths untried or unsettled that might be lower.", "For the divacancy: The potential's search left paths untried or unsettled that might be lower.", "For the Hf interstitial: The potential's search left paths untried or unsettled that might be lower."]}}